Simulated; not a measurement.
{"series": "Reactions of IrH(CO)4 in the gas: insertion at Ir–H", "what_changes": "the other molecule", "about": "These values are gathered from the members' own records, and the series may have further members that aren't given here. A pair of members is compared in the methods that have both. The methods disagree on it if two put it in opposite orders, each by more than any stated margin, and it's otherwise too close to tell if one is within that margin. Signs are counted likewise. A percentage is null where the mean size is within the margin. Agreement between methods doesn't show that they're right.", "quantities": [{"quantity": "the reaction's enthalpy at 298 K, in kJ/mol", "methods_and_checks": ["Single points in def2-TZVPD in PySCF, on ωB97X-D3(BJ) structures (or in a few cases ωB97X-V's) that the learned potential OrbMol-v2 proposed, with harmonic thermal terms. Each is one reaction of free molecules in the gas, which was listed by rule, and the pair may react faster in another way. Against measurements on small molecules, ωB97M-V missed three of our five marks. Its reaction enthalpies are off by 7 kJ/mol on average (8%) in 27 cases with no transition metal, which passed, and by 20 (24%) in 14 with one, which missed. Its 16 rates of abstraction are off threefold on average, which passed. Its 12 other rates are off twentyfold, and their changes between like cases by 106%, which missed. The worst are its only two of transition metals: Ti(NMe2)4 with NH3 is ten million times too slow, for no known reason, and Fe(CO)4 with H2, which changes spin, 20,000 times too fast. Its 20 activation energies are off by 7 kJ/mol (42%), which missed. In that order CCSD(T), which lacks that Ti case, is off by 6%, 16%, elevenfold, eightfold and 21%. Four more cases have no calculated rate. Nearly all the rates are of silanes and germanes, and none is of Mo, W, Ru, Rh or Ir, nor of an exchange between centres, a silylation, an addition to an oxo or a transfer of O."], "members": [{"member": "IrH(CO)4 + SiCl2 → Ir(SiHCl2)(CO)4", "ωB97M-V": -180.0, "PW6B95-D3(BJ)": -182.1, "PBE0-D3(BJ)": -195.9, "r²SCAN-D4": -194.8}, {"member": "IrH(CO)4 + SiF2 → Ir(SiHF2)(CO)4", "ωB97M-V": -167.7, "PW6B95-D3(BJ)": -174.8, "PBE0-D3(BJ)": -187.6, "r²SCAN-D4": -193.4}, {"member": "IrH(CO)4 + SiH2 → Ir(SiH3)(CO)4", "ωB97M-V": -257.9, "PW6B95-D3(BJ)": -267.8, "PBE0-D3(BJ)": -279.0, "r²SCAN-D4": -283.7}], "agreement": {"margin": 4.0, "all methods": {"on_each_member's_sign": {"agree": 3, "disagree": 0}, "on_each_pair's_order": {"agree": 2, "disagree": 0, "too_close_to_tell": 1}}, "PW6B95-D3(BJ) against ωB97M-V": {"on_each_member's_sign": {"agree": 3, "disagree": 0}, "on_each_pair's_order": {"agree": 3, "disagree": 0}, "mean_difference": -6.37, "mean_absolute_difference_as_percent_of_the_mean_size": 3.2, "mean_absolute_difference_in_changes_between_members_as_percent_of_their_mean_size": 8.6}, "PBE0-D3(BJ) against ωB97M-V": {"on_each_member's_sign": {"agree": 3, "disagree": 0}, "on_each_pair's_order": {"agree": 3, "disagree": 0}, "mean_difference": -19.0, "mean_absolute_difference_as_percent_of_the_mean_size": 9.4, "mean_absolute_difference_in_changes_between_members_as_percent_of_their_mean_size": 5.8}, "r²SCAN-D4 against ωB97M-V": {"on_each_member's_sign": {"agree": 3, "disagree": 0}, "on_each_pair's_order": {"agree": 2, "disagree": 0, "too_close_to_tell": 1}, "mean_difference": -22.1, "mean_absolute_difference_as_percent_of_the_mean_size": 10.9, "mean_absolute_difference_in_changes_between_members_as_percent_of_their_mean_size": 12.2}}}]}